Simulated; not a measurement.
{"formula": "K8CaSe6", "space_group": "I-42m", "property": "plasma frequency and Fermi velocity", "method": {"name": "r²SCAN+rVV10", "program": "The DFT code and BoltzTraP2 26.3.1", "known_error": "In our tests on 28 metals, its plasma frequencies missed the measured ones by 13% in the median and were mostly too high, most of all in the magnets Fe and FeSn, at 1.7 and 2.6 times the measured."}, "notes": ["BoltzTraP2 interpolated the bands from 7017 irreducible k-points. The sums over the Fermi surface are at 300 K, without spin–orbit coupling. The plasma frequency is Drude's, unscreened. All electrons are taken to have one mean free path λ, which isn't calculated. Correlations that make electrons heavier are left out."], "caution": "Some of these results are doubtful; see the notes after them.", "values": {"plasma_frequency_eV": 2.22, "rms_fermi_velocity_1e5_m_per_s": 3.91, "resistivity_times_mean_free_path_1e-16_ohm_m2": 109, "lowest_plasma_frequency_eV": 0.21, "highest_plasma_frequency_eV": 3.83, "resistivity_times_mean_free_path_along_best_axis_1e-16_ohm_m2": 41.7, "resistivity_times_mean_free_path_along_worst_axis_1e-16_ohm_m2": 563}, "structure": {"cell": {"a": 12.62, "c": 5.62}, "sites": [["K", "16j", 0.0893, 0.276, 0.2672], ["Ca", "2a", 0, 0, 0], ["Se", "4c", 0, 0.5, 0], ["Se", "8i", 0.1469, 0.1469, 0.7756]], "relaxed_in": "r²SCAN+rVV10", "starting_structure": "a guess, made by putting other elements into a structure that a learned potential had relaxed, and scaling its cell"}, "ground_state": {"method": "r²SCAN+rVV10", "program": "dft", "energy_above_hull_meV_per_atom": 26, "magnetic_order": "none"}, "notes_on_the_results": {"notes": ["The plasma frequency is 0.21 eV in the ab plane and 3.83 along c, with a root mean square of 2.22. On their own k-mesh, these sums have 0.37 states per eV and atom at the Fermi level.", "The resistivity times λ is 563 × 10⁻¹⁶ Ω m² in the ab plane and 41.7 along c, with a harmonic mean of 109.", "Its free electrons move almost only along one direction. Such a metal often opens a gap by a Peierls distortion, which needs a larger cell or less symmetry than the relaxation allows."]}, "run_times": {"this_property": ["r²SCAN+rVV10 single point with band energies, 17 runs (15 atoms, 160 k-points): from 19 s (bands at 26 k-points) to 5.1 min (bands at 1,754 k-points) on 16 vCPUs (Intel Xeon), summing to 40 min.", "BoltzTraP2, band interpolation and Boltzmann transport, 6 runs (15 atoms, 9 bands): from 3 s (26 irreducible k-points) to 63 s (2,418 irreducible k-points) on 4 vCPUs (AMD EPYC), summing to 93 s.", "BoltzTraP2, band interpolation and Boltzmann transport (15 atoms, 9 bands, 7,017 irreducible k-points): 4.7 min on 32 vCPUs (AMD EPYC).", "Together these used 13 vCPU-hours."]}}